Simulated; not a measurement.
{"material": "P6₃/mmc NiAs(10-10) on C2/c Y₂SiO₅(11-1)", "family": "metals on semiconductors and insulators", "design": {"substrate": "Y2SiO5", "film": "NiAs", "fit": 1}, "method": "One abrupt interface between two stoichiometric slabs in vacuum, at 0 K, with the film strained to the substrate. Indices are on the axes of each space group's standard setting. Each crystal was relaxed beforehand in r²SCAN+rVV10 in VASP. The learned potential PET-MAD ranked its faces and endings, and with D3 chose the arrangement, and but for magnetic metals and some other magnets set the film's thinning and inner displacements and each slab's far face, which DFT holds as they are. r²SCAN+rVV10 in our DFT code (PAW, 480 eV, dipole correction) relaxed up to 6 Å on each side of the interface, and the same atoms of each slab alone, for up to three pairs of endings. The values are those of the pair with the highest work of separation less the cost of its two cuts, which is the potential's less what the bare slabs gain in DFT. Band edges are those of the unstrained bulk crystals in HSE06, plus any spin–orbit shift from r²SCAN in VASP, lined up by the atoms' potentials in each slab's middle, and followed to the interface along any field there.", "check_against_measurements": {"summary": "The barriers were compared with published measurements on 249 pairs, whatever face was measured and with a pair's two barriers related by its measured gap, and were 0.45 eV off for electrons and 0.53 for holes (root mean square), with the largest misses on wide gaps. Their differences between two substrates under one metal beat predicting none, though for electrons only narrowly without the gaps of over 5 eV, but those between two metals on one substrate didn't: they were 0.44 eV off against 0.38, though 70% of those measured at 0.2 eV or more had the right sign. The works were compared with those of 62 pairs, mostly from liquid drops on ceramics or glass and then raised by 28% (the median by which the solid metals' calculated surface energies exceed their liquids' measured surface tensions), and were 0.76 J/m² too high on average, most of all on nitrides, SiC and diamond, and their differences were worse than predicting none (1.04 against 0.54 J/m²). The dipole is unchecked. Where two metals' barriers were calculated to differ by 0.65 eV or more, the measured difference was typically a third of that, so a ranking of metals is the calculation's, and may not hold in real contacts. The 25 electron barriers that were calculated at 0.6 eV or less, with 1.5 eV or more for holes, were 0.5 eV too low on average. About a fifth of the library was added after this comparison: most of its magnets, ordered alloys and semimetals, every crystal of over 24 atoms, and those with Pr, Nd or a noble gas. Eleven electron barriers with those metals, seven of them Cr's, were then 0.77 eV off, or 0.43 without Cr on BN, which was 2.2 eV too low. Three more were stopped unfinished.", "properties": {"electron barrier": {"bar": "missed, with an error in a change of substrate of 0.63 eV, against a bar of 0.40 and 1.31 for predicting no change", "least_change_taken_as_resolved": "0.65 eV"}, "hole barrier": {"bar": "missed, with an error in a change of substrate of 0.80 eV, against a bar of 0.40 and 1.71 for predicting no change", "least_change_taken_as_resolved": "0.8 eV"}}, "failed": {"a barrier's change between two metals on one substrate": "an error of 0.44 eV, against a bar of 0.40 and 0.38 for predicting no change", "work of separation": "an error in a change of 1.04 J/m², against a bar of 0.45 and 0.54 for predicting no change"}}, "known_limit": "Against measurements of liquid metals on crystals with a gap, this method's works of separation did worse than predicting no change. They are those of ideal, clean faces, and can be many times the measured ones, above all on diamond, SiC and nitrides. Our DFT code often warns that a k-mesh, which is shifted off Γ, lacks the crystal's symmetry. For 107 bulk crystals with that warning, the HSE06 gaps were within 0.1 eV of VASP's. Its effect on the slabs is untested.", "warnings": ["Only those faces of Y₂SiO₅ that have small cells were tried, so it may have one of lower energy.", "Nothing tests how far the two crystals would react in time, or whether this interface could be grown. Other faces, endings or oxygen contents can give very different values."], "caution": "Some of these results are doubtful; see the notes after them.", "substrate": {"formula": "Y2SiO5", "space_group": "C2/c", "lattice_lengths_A": [14.412, 6.704, 10.377], "face": "(11-1)", "cells_in_the_ending": 1, "outer_planes_before_relaxing": "YO₂, YSiO₃ at 0.9 Å, Y₂O at 1.6 Å, O₂ at 2.1 Å (the cut goes through a plane of YO₃, and leaves it partly filled, with YO₂)", "on_the_relaxed_bare_face": "each element's outermost atom lies at a depth of 0.0 Å for O, 0.3 Å for Y and 1.0 Å for Si", "hse06_gap_eV": 6.56, "r2scan_rvv10_gap_without_spin_orbit_coupling_eV": 5.42, "spin_orbit_coupling_included": true, "bare_ionisation_energy_eV": 6.91, "bare_electron_affinity_eV": 0.35}, "film": {"formula": "NiAs", "space_group": "P6_3/mmc", "lattice_lengths_A": [3.593, 3.593, 4.999], "face": "(10-10)", "cells_in_the_ending": 1, "outer_planes_before_relaxing": "As, Ni₂ at 1.0 Å, As at 2.1 Å", "on_the_relaxed_bare_face": "each element's outermost atom lies at a depth of 0.0 Å for As and 1.0 Å for Ni", "note": "The lattice lengths are the unstrained crystal's, and the bare levels the strained film's.", "bare_work_function_eV": 5.05}, "fit": "8 cells of NiAs(10-10) on 2 of Y₂SiO₅(11-1), with [1-21-1] along [011], in 151.7 Å² and 384 atoms; the film is strained by +4.1% and +1.4% in the plane and −2.5% along its normal", "values": {"electron_barrier_eV": 2.98, "hole_barrier_eV": 3.58, "work_of_separation_J_per_m2": 0.7, "shortest_distance_across_A": 1.82, "interface_dipole_eV": 1.73}, "standard_errors": {}, "definitions": {"electron_barrier_eV": "The substrate's conduction edge less the Fermi level.", "hole_barrier_eV": "The Fermi level less the substrate's valence edge.", "work_of_separation_J_per_m2": "The energy to part the interface into two relaxed slabs, with the film still strained.", "shortest_distance_across_A": "The shortest distance between an atom of the substrate and one of the film.", "interface_dipole_eV": "How far joining raises the film's levels against the substrate's, from where a common vacuum level puts them."}, "search": ["the learned potential PET-MAD, with D3's dispersion, relaxed 32 placings, and has a work of separation of 0.83 J/m² for this one", "Y₂SiO₅ ends, before relaxing and in one cell of its face, in YO₂, YSiO₃ at 0.9 Å, Y₂O at 1.6 Å, O₂ at 2.1 Å (the cut goes through a plane of YO₃, and leaves it partly filled, with YO₂)", "NiAs ends, before relaxing and in one cell of its face, in As, Ni₂ at 1.0 Å, As at 2.1 Å"], "other_endings": [], "bonding": "shortest distance across 1.82 Å (As–O, the film's atom first); contacts within 1.17 times their covalent radii and 0.7 Å of both atoms' shortest: As–O 2.0 per nm² at 1.82–2.09 Å, Ni–O 0.7 per nm² at 2.02 Å, As–Y 5.3 per nm² at 2.80–3.53 Å, Ni–Y 4.0 per nm² at 3.01–3.55 Å", "structure": {"cell_A": [[7.843, 9.545, 0.0], [-8.052, 9.545, 0.0], [0.0, 0.0, 48.0]], "symbols": "O O Y O O Y O Si O Y Y O O O Si O O Si O O O Y Y O Si O Y O O Y O O O O Y O O Y O Si O Y Y O O O Si O O Si O O O Y Y O Si O Y O O Y O O O O Y O O Y O Si O Y Y O O O Si O O Si O O O Y Y O Si O Y O O Y O O O O Y O O Y O Si O Y Y O O O Si O O Si O O O Y Y O Si O Y O O Y O O O O Y O O Y O Si O Y Y O O O Si O O Si O O O Y Y O Si O Y O O Y O O O O Y O O Y O Si O Y Y O O O Si O O Si O O O Y Y O Si O Y O O Y O O O O Y O O Y O Si O Y Y O O O Si O O Si O O O Y Y O Si O Y O O Y O O O O Y O O Y O Si O Y Y O O O Si O O Si O O O Y Y O Si O Y O O Y O O As Ni Ni As As Ni Ni As As Ni Ni As As Ni Ni As As Ni Ni As As Ni Ni As As Ni Ni As As Ni Ni As As Ni Ni As As Ni Ni As As Ni Ni As As Ni Ni As As Ni Ni As As Ni Ni As As Ni Ni As As Ni Ni As As Ni Ni As As Ni Ni As As Ni Ni As As Ni Ni As As Ni Ni As As Ni Ni As As Ni Ni As As Ni Ni As As Ni Ni As As Ni Ni As As Ni Ni As As Ni Ni As As Ni Ni As As Ni Ni As As Ni Ni As As Ni Ni As", "substrate_atoms": 256, "positions_from_the_learned_potential_A": [[3.55, 8.67, 7.0], [0.92, 3.66, 7.17], [4.08, 6.62, 7.32], [0.16, 1.09, 8.1], [-5.43, 11.06, 7.77], [1.41, 8.83, 7.86], [-2.6, 14.47, 7.79], [1.23, 2.33, 8.02], [2.19, 6.56, 8.2], [-3.66, 10.09, 8.57], [0.46, 5.21, 8.63], [-0.52, 17.05, 8.63], [4.87, 7.45, 9.15], [-2.72, 12.05, 9.14], [-2.75, 13.68, 9.19], [1.17, 2.96, 9.56], [2.55, 8.98, 9.69], [6.35, 7.93, 9.68], [6.09, 9.52, 9.91], [-1.35, 13.97, 10.05], [-4.05, 14.2, 10.04], [3.17, 6.75, 10.55], [-0.83, 11.52, 10.46], [1.36, 5.56, 10.71], [-5.76, 9.6, 11.18], [-1.5, 16.83, 11.16], [2.39, 3.55, 11.3], [-7.34, 9.86, 11.35], [-4.88, 10.95, 11.34], [-0.57, 14.94, 11.96], [2.82, 8.43, 12.1], [0.4, 3.33, 12.23], [-1.77, 11.02, 12.46], [3.73, 5.92, 12.63], [7.01, 8.9, 12.71], [-4.55, 12.92, 13.31], [-2.11, 14.02, 13.32], [-3.77, 10.78, 13.34], [0.18, 7.06, 13.42], [-3.69, 14.28, 13.55], [5.17, 8.8, 13.92], [-0.71, 12.35, 14.11], [3.34, 7.6, 14.17], [-5.45, 9.74, 14.47], [-0.2, 9.87, 14.63], [0.32, 4.82, 14.82], [0.21, 6.44, 14.93], [4.05, 5.29, 15.07], [-2.6, 11.42, 15.19], [-6.71, 10.27, 15.33], [1.23, 2.35, 15.44], [1.64, 6.84, 15.63], [-1.16, 16.51, 15.79], [6.05, 9.11, 16.09], [2.15, 4.36, 16.15], [4.22, 7.9, 16.34], [-2.92, 11.97, 16.71], [-6.68, 9.65, 16.84], [-2.83, 15.47, 16.92], [-4.49, 12.23, 16.94], [-2.06, 13.33, 16.95], [2.38, 7.8, 17.55], [-2.28, 10.79, 17.63], [3.21, 5.69, 17.8], [1.16, 3.86, 18.05], [6.56, 8.31, 18.22], [-6.06, 11.29, 18.3], [-1.72, 15.31, 18.9], [0.82, 6.86, 18.91], [-0.95, 13.17, 18.93], [3.01, 9.44, 19.01], [-0.86, 16.67, 19.14], [0.16, 1.64, 19.51], [2.22, 5.19, 19.7], [-1.78, 9.98, 19.76], [-2.62, 12.13, 20.06], [-5.32, 12.26, 20.23], [3.15, 7.2, 20.41], [3.04, 8.83, 20.52], [-1.18, 17.22, 20.66], [0.33, 4.26, 20.78], [-3.88, 12.65, 20.92], [-4.0, 14.28, 21.03], [4.47, 9.22, 21.22], [1.77, 9.35, 21.38], [1.03, 1.95, 21.68], [4.98, 6.75, 21.74], [-0.9, 10.29, 21.93], [0.01, 4.81, 22.3], [-3.86, 12.04, 22.43], [0.1, 8.31, 22.51], [-1.67, 14.62, 22.54], [0.87, 6.17, 22.54], [-2.74, 10.19, 23.14], [0.65, 3.63, 23.22], [6.04, 8.07, 23.39], [3.94, 6.26, 23.6], [-6.57, 10.64, 23.82], [-3.25, 13.71, 23.8], [1.19, 8.14, 24.58], [3.66, 9.22, 24.47], [1.97, 5.95, 24.49], [-2.22, 11.88, 24.59], [2.1, 9.48, 24.7], [3.02, 3.96, 25.08], [5.09, 7.6, 25.35], [1.14, 2.79, 25.36], [0.29, 4.9, 25.59], [-2.44, 14.82, 25.62], [-1.82, 9.57, 25.77], [-2.06, 11.16, 26.02], [-6.33, 9.96, 26.26], [3.11, 6.46, 26.32], [-1.14, 15.01, 26.61], [-1.06, 16.62, 26.81], [-0.6, 11.58, 26.61], [-3.26, 11.58, 27.03], [-4.07, 13.79, 27.12], [-0.26, 18.65, 27.48], [2.16, 3.03, 27.48], [3.07, 7.32, 27.7], [-1.64, 14.12, 27.89], [-4.97, 10.39, 27.98], [1.7, 8.02, 28.14], [4.12, 8.52, 27.46], [0.41, 3.08, 28.77], [3.61, 6.05, 28.64], [-7.11, 10.46, 28.95], [-4.4, 8.67, 7.0], [0.82, 13.21, 7.17], [-3.86, 6.62, 7.32], [0.05, 10.64, 8.1], [2.51, 11.06, 7.77], [-6.54, 8.83, 7.86], [-2.5, 4.92, 7.79], [1.13, 11.87, 8.02], [2.09, 16.1, 8.2], [4.29, 10.09, 8.57], [0.36, 14.76, 8.63], [-0.42, 7.51, 8.63], [-3.08, 7.45, 9.15], [5.22, 12.05, 9.14], [-2.64, 4.13, 9.19], [1.07, 12.5, 9.56], [-5.4, 8.98, 9.69], [-1.59, 7.93, 9.68], [-1.85, 9.52, 9.91], [-1.24, 4.43, 10.05], [3.89, 14.2, 10.04], [-4.78, 6.75, 10.55], [-0.73, 1.97, 10.46], [1.25, 15.1, 10.71], [2.18, 9.6, 11.18], [-1.39, 7.28, 11.16], [2.28, 13.1, 11.3], [0.61, 9.86, 11.35], [3.07, 10.95, 11.34], [-0.47, 5.4, 11.96], [-5.12, 8.43, 12.1], [0.3, 12.87, 12.23], [6.18, 11.02, 12.46], [-4.22, 5.92, 12.63], [-0.94, 8.9, 12.71], [3.4, 12.92, 13.31], [-2.01, 4.47, 13.32], [4.17, 10.78, 13.34], [0.08, 16.6, 13.42], [-3.58, 4.74, 13.55], [-2.77, 8.8, 13.92], [-0.61, 2.8, 14.11], [-4.6, 7.6, 14.17], [2.5, 9.74, 14.47], [-0.1, 0.33, 14.63], [0.22, 14.36, 14.82], [0.1, 15.99, 14.93], [-3.9, 5.29, 15.07], [5.34, 11.42, 15.19], [1.24, 10.27, 15.33], [1.12, 11.89, 15.44], [1.54, 16.38, 15.63], [-1.05, 6.97, 15.79], [-1.9, 9.11, 16.09], [2.05, 13.9, 16.15], [-3.73, 7.9, 16.34], [5.03, 11.97, 16.71], [1.26, 9.65, 16.84], [-2.73, 5.93, 16.92], [3.45, 12.23, 16.94], [-1.96, 3.79, 16.95], [-5.57, 7.8, 17.55], [5.66, 10.79, 17.63], [-4.73, 5.69, 17.8], [1.06, 13.41, 18.05], [-1.39, 8.31, 18.22], [1.89, 11.29, 18.3], [-1.61, 5.76, 18.9], [0.71, 16.4, 18.91], [-0.84, 3.62, 18.93], [-4.94, 9.44, 19.01], [-0.76, 7.12, 19.14], [0.05, 11.19, 19.51], [2.12, 14.73, 19.7], [6.17, 9.98, 19.76], [5.33, 12.13, 20.06], [2.63, 12.26, 20.23], [-4.8, 7.2, 20.41], [-4.91, 8.83, 20.52], [-1.07, 7.67, 20.66], [0.22, 13.81, 20.78], [4.06, 12.65, 20.92], [-3.89, 4.73, 21.03], [-3.48, 9.22, 21.22], [-6.17, 9.35, 21.38], [0.93, 11.49, 21.68], [-2.97, 6.75, 21.74], [7.05, 10.29, 21.93], [-0.09, 14.36, 22.3], [4.09, 12.04, 22.43], [-0.01, 17.86, 22.51], [-1.56, 5.07, 22.54], [0.77, 15.72, 22.54], [5.21, 10.19, 23.14], [0.54, 13.17, 23.22], [-1.91, 8.07, 23.39], [-3.97, 6.22, 23.7], [1.44, 10.64, 23.77], [-3.06, 4.13, 23.93], [-6.7, 8.07, 24.47], [-4.33, 9.28, 24.55], [1.86, 15.49, 24.55], [5.83, 11.82, 24.69], [-5.92, 9.46, 24.73], [2.92, 13.53, 25.14], [-2.92, 7.58, 25.35], [1.14, 12.3, 25.31], [0.25, 14.38, 26.0], [-2.37, 5.04, 25.96], [6.18, 9.59, 25.97], [5.91, 11.18, 26.19], [1.79, 10.1, 26.2], [-4.88, 6.5, 26.42], [-0.88, 5.44, 26.59], [-0.97, 7.07, 26.53], [-0.53, 2.08, 26.92], [4.6, 11.6, 27.06], [3.73, 13.82, 27.29], [-0.02, 8.94, 27.09], [2.01, 12.51, 27.6], [-4.73, 7.24, 27.87], [-0.66, 4.82, 28.04], [2.97, 10.41, 28.1], [-6.11, 8.03, 28.4], [-3.73, 8.47, 27.58], [-0.02, 12.7, 28.39], [-4.33, 6.0, 28.85], [0.55, 10.45, 28.75], [-0.95, 16.69, 41.0], [-0.23, 14.63, 40.0], [-2.63, 15.16, 40.0], [-4.4, 13.7, 39.31], [-1.43, 14.9, 38.03], [-0.65, 12.81, 37.14], [-3.16, 13.41, 37.14], [4.13, 5.95, 36.18], [-0.95, 16.69, 35.1], [-0.13, 14.66, 34.15], [-2.64, 15.18, 34.15], [-4.33, 13.69, 33.28], [-1.23, 14.88, 32.04], [0.39, 16.48, 31.41], [5.9, 7.4, 31.21], [4.11, 6.07, 30.43], [3.07, 11.91, 41.0], [3.8, 9.86, 40.0], [1.39, 10.39, 40.0], [-0.37, 8.93, 39.31], [2.6, 10.13, 38.03], [3.37, 8.04, 37.14], [0.87, 8.64, 37.14], [0.11, 10.72, 36.18], [3.08, 11.92, 35.1], [3.83, 9.8, 34.11], [1.33, 10.41, 34.19], [-0.49, 8.9, 33.29], [2.36, 10.07, 32.07], [4.18, 11.1, 31.09], [1.81, 12.29, 31.31], [0.15, 10.55, 30.52], [-1.91, 13.11, 41.0], [-1.18, 11.05, 40.0], [-3.59, 11.58, 40.0], [-5.35, 10.12, 39.31], [-2.38, 11.32, 38.03], [-1.61, 9.23, 37.14], [-4.11, 9.83, 37.14], [-4.87, 11.92, 36.18], [-1.91, 13.11, 35.1], [-1.16, 11.05, 34.14], [-3.7, 11.55, 34.13], [-5.63, 10.2, 33.08], [-2.54, 11.35, 32.04], [-0.65, 12.66, 31.31], [-3.05, 13.59, 31.26], [-4.53, 12.04, 30.29], [2.12, 8.34, 41.0], [2.85, 6.28, 40.0], [0.44, 6.81, 40.0], [-1.32, 5.35, 39.31], [1.64, 6.55, 38.03], [2.42, 4.46, 37.14], [-0.09, 5.06, 37.14], [-0.85, 7.14, 36.18], [2.12, 8.34, 35.1], [2.94, 6.27, 34.19], [0.41, 6.86, 34.13], [-1.26, 5.35, 33.18], [1.99, 6.58, 32.05], [3.58, 8.31, 31.2], [0.73, 8.37, 31.36], [-1.07, 7.19, 30.19], [-2.86, 9.53, 41.0], [-2.13, 7.47, 40.0], [-4.54, 8.0, 40.0], [1.54, 16.09, 39.31], [-3.34, 7.74, 38.03], [-2.56, 5.65, 37.14], [-5.07, 6.25, 37.14], [-5.83, 8.34, 36.18], [-2.86, 9.53, 35.1], [-2.15, 7.38, 34.17], [-4.57, 8.21, 34.09], [1.83, 16.05, 33.19], [-3.26, 7.68, 31.99], [-1.64, 9.25, 31.25], [-4.18, 9.83, 31.23], [-5.84, 8.28, 30.42], [1.17, 4.76, 41.0], [1.89, 2.7, 40.0], [-0.52, 3.23, 40.0], [5.56, 11.32, 39.31], [0.69, 2.97, 38.03], [-6.59, 10.42, 37.14], [-1.04, 1.48, 37.14], [-1.8, 3.56, 36.18], [1.17, 4.76, 35.1], [1.89, 2.75, 34.06], [-0.6, 3.22, 34.11], [5.47, 11.31, 33.19], [0.58, 3.15, 31.96], [2.46, 4.33, 31.29], [0.11, 5.52, 31.32], [-2.41, 3.33, 30.11], [-3.81, 5.95, 41.0], [-3.09, 3.9, 40.0], [2.35, 13.97, 40.0], [0.58, 12.51, 39.31], [3.55, 13.71, 38.03], [4.33, 11.62, 37.14], [1.82, 12.22, 37.14], [1.06, 14.3, 36.18], [-3.81, 5.95, 35.1], [-3.03, 3.88, 34.1], [2.34, 13.96, 34.2], [0.59, 12.53, 33.31], [3.66, 13.56, 31.96], [-2.47, 5.5, 31.2], [-4.99, 6.16, 31.04], [0.97, 14.39, 30.39], [0.21, 1.18, 41.0], [-7.12, 8.67, 40.0], [6.37, 9.2, 40.0], [4.61, 7.74, 39.31], [-0.47, 18.48, 38.03], [0.3, 16.39, 37.14], [5.85, 7.45, 37.14], [5.09, 9.53, 36.18], [0.21, 1.18, 35.1], [-7.09, 8.51, 34.09], [6.37, 9.3, 34.19], [4.73, 7.76, 33.23], [-0.57, 18.58, 32.02], [-6.64, 10.42, 30.92], [-1.11, 1.66, 31.23], [5.45, 9.43, 30.02]], "relaxed_positions_A": [[3.55, 8.67, 7.0], [0.92, 3.66, 7.17], [4.08, 6.62, 7.32], [0.16, 1.09, 8.1], [-5.43, 11.06, 7.77], [1.41, 8.83, 7.86], [-2.6, 14.47, 7.79], [1.23, 2.33, 8.02], [2.19, 6.56, 8.2], [-3.66, 10.09, 8.57], [0.46, 5.21, 8.63], [-0.52, 17.05, 8.63], [4.87, 7.45, 9.15], [-2.72, 12.05, 9.14], [-2.75, 13.68, 9.19], [1.17, 2.96, 9.56], [2.55, 8.98, 9.69], [6.35, 7.93, 9.68], [6.09, 9.52, 9.91], [-1.35, 13.97, 10.05], [-4.05, 14.2, 10.04], [3.17, 6.75, 10.55], [-0.83, 11.52, 10.46], [1.36, 5.56, 10.71], [-5.76, 9.6, 11.18], [-1.5, 16.83, 11.16], [2.39, 3.55, 11.3], [-7.34, 9.86, 11.35], [-4.88, 10.95, 11.34], [-0.57, 14.94, 11.96], [2.82, 8.43, 12.1], [0.4, 3.33, 12.23], [-1.77, 11.02, 12.46], [3.73, 5.92, 12.63], [7.01, 8.9, 12.71], [-4.55, 12.92, 13.31], [-2.11, 14.02, 13.32], [-3.77, 10.78, 13.34], [0.18, 7.06, 13.42], [-3.69, 14.28, 13.55], [5.17, 8.8, 13.92], [-0.71, 12.35, 14.11], [3.34, 7.6, 14.17], [-5.45, 9.74, 14.47], [-0.2, 9.87, 14.63], [0.32, 4.82, 14.82], [0.21, 6.44, 14.93], [4.05, 5.29, 15.07], [-2.6, 11.42, 15.19], [-6.71, 10.27, 15.33], [1.23, 2.35, 15.44], [1.64, 6.84, 15.63], [-1.16, 16.51, 15.79], [6.05, 9.11, 16.09], [2.15, 4.36, 16.15], [4.22, 7.9, 16.34], [-2.92, 11.97, 16.71], [-6.68, 9.65, 16.84], [-2.83, 15.47, 16.92], [-4.49, 12.23, 16.94], [-2.06, 13.33, 16.95], [2.38, 7.8, 17.55], [-2.28, 10.79, 17.63], [3.21, 5.69, 17.8], [1.16, 3.86, 18.05], [6.56, 8.31, 18.22], [-6.06, 11.29, 18.3], [-1.72, 15.31, 18.9], [0.82, 6.86, 18.91], [-0.95, 13.17, 18.93], [3.01, 9.44, 19.01], [-0.86, 16.67, 19.14], [0.16, 1.64, 19.51], [2.22, 5.19, 19.7], [-1.78, 9.98, 19.76], [-2.62, 12.13, 20.06], [-5.32, 12.26, 20.23], [3.15, 7.2, 20.41], [3.04, 8.83, 20.52], [-1.18, 17.22, 20.66], [0.33, 4.26, 20.78], [-3.88, 12.65, 20.92], [-4.0, 14.28, 21.03], [4.47, 9.22, 21.22], [1.77, 9.35, 21.38], [1.03, 1.95, 21.68], [4.98, 6.75, 21.74], [-0.9, 10.29, 21.93], [0.01, 4.81, 22.3], [-3.86, 12.04, 22.43], [0.1, 8.31, 22.51], [-1.67, 14.62, 22.54], [0.87, 6.17, 22.54], [-2.74, 10.19, 23.14], [0.65, 3.63, 23.22], [6.04, 8.07, 23.39], [3.94, 6.27, 23.59], [-6.56, 10.65, 23.81], [-3.26, 13.72, 23.8], [1.19, 8.15, 24.57], [3.66, 9.22, 24.47], [1.97, 5.96, 24.5], [-2.2, 11.88, 24.58], [2.1, 9.49, 24.69], [3.01, 3.98, 25.08], [5.08, 7.61, 25.36], [1.13, 2.8, 25.36], [0.29, 4.91, 25.59], [-2.45, 14.83, 25.61], [-1.84, 9.57, 25.76], [-2.05, 11.17, 26.02], [-6.31, 9.98, 26.24], [3.13, 6.47, 26.32], [-1.14, 15.01, 26.59], [-1.06, 16.63, 26.78], [-0.59, 11.55, 26.63], [-3.27, 11.6, 27.0], [-4.07, 13.8, 27.12], [-0.25, 18.66, 27.47], [2.16, 3.04, 27.46], [3.06, 7.32, 27.71], [-1.63, 14.13, 27.87], [-4.96, 10.39, 27.96], [1.67, 8.01, 28.11], [4.11, 8.52, 27.49], [0.42, 3.09, 28.76], [3.57, 6.04, 28.67], [-7.07, 10.48, 28.95], [-4.4, 8.67, 7.0], [0.82, 13.21, 7.17], [-3.86, 6.62, 7.32], [0.05, 10.64, 8.1], [2.51, 11.06, 7.77], [-6.54, 8.83, 7.86], [-2.5, 4.92, 7.79], [1.13, 11.87, 8.02], [2.09, 16.1, 8.2], [4.29, 10.09, 8.57], [0.36, 14.76, 8.63], [-0.42, 7.51, 8.63], [-3.08, 7.45, 9.15], [5.22, 12.05, 9.14], [-2.64, 4.13, 9.19], [1.07, 12.5, 9.56], [-5.4, 8.98, 9.69], [-1.59, 7.93, 9.68], [-1.85, 9.52, 9.91], [-1.24, 4.43, 10.05], [3.89, 14.2, 10.04], [-4.78, 6.75, 10.55], [-0.73, 1.97, 10.46], [1.25, 15.1, 10.71], [2.18, 9.6, 11.18], [-1.39, 7.28, 11.16], [2.28, 13.1, 11.3], [0.61, 9.86, 11.35], [3.07, 10.95, 11.34], [-0.47, 5.4, 11.96], [-5.12, 8.43, 12.1], [0.3, 12.87, 12.23], [6.18, 11.02, 12.46], [-4.22, 5.92, 12.63], [-0.94, 8.9, 12.71], [3.4, 12.92, 13.31], [-2.01, 4.47, 13.32], [4.17, 10.78, 13.34], [0.08, 16.6, 13.42], [-3.58, 4.74, 13.55], [-2.77, 8.8, 13.92], [-0.61, 2.8, 14.11], [-4.6, 7.6, 14.17], [2.5, 9.74, 14.47], [-0.1, 0.33, 14.63], [0.22, 14.36, 14.82], [0.1, 15.99, 14.93], [-3.9, 5.29, 15.07], [5.34, 11.42, 15.19], [1.24, 10.27, 15.33], [1.12, 11.89, 15.44], [1.54, 16.38, 15.63], [-1.05, 6.97, 15.79], [-1.9, 9.11, 16.09], [2.05, 13.9, 16.15], [-3.73, 7.9, 16.34], [5.03, 11.97, 16.71], [1.26, 9.65, 16.84], [-2.73, 5.93, 16.92], [3.45, 12.23, 16.94], [-1.96, 3.79, 16.95], [-5.57, 7.8, 17.55], [5.66, 10.79, 17.63], [-4.73, 5.69, 17.8], [1.06, 13.41, 18.05], [-1.39, 8.31, 18.22], [1.89, 11.29, 18.3], [-1.61, 5.76, 18.9], [0.71, 16.4, 18.91], [-0.84, 3.62, 18.93], [-4.94, 9.44, 19.01], [-0.76, 7.12, 19.14], [0.05, 11.19, 19.51], [2.12, 14.73, 19.7], [6.17, 9.98, 19.76], [5.33, 12.13, 20.06], [2.63, 12.26, 20.23], [-4.8, 7.2, 20.41], [-4.91, 8.83, 20.52], [-1.07, 7.67, 20.66], [0.22, 13.81, 20.78], [4.06, 12.65, 20.92], [-3.89, 4.73, 21.03], [-3.48, 9.22, 21.22], [-6.17, 9.35, 21.38], [0.93, 11.49, 21.68], [-2.97, 6.75, 21.74], [7.05, 10.29, 21.93], [-0.09, 14.36, 22.3], [4.09, 12.04, 22.43], [-0.01, 17.86, 22.51], [-1.56, 5.07, 22.54], [0.77, 15.72, 22.54], [5.21, 10.19, 23.14], [0.54, 13.17, 23.22], [-1.91, 8.07, 23.39], [-3.97, 6.23, 23.69], [1.45, 10.65, 23.76], [-3.07, 4.14, 23.94], [-6.71, 8.08, 24.46], [-4.33, 9.28, 24.54], [1.86, 15.49, 24.55], [5.83, 11.83, 24.68], [-5.92, 9.47, 24.72], [2.92, 13.53, 25.14], [-2.92, 7.58, 25.36], [1.12, 12.31, 25.3], [0.24, 14.39, 25.97], [-2.38, 5.06, 25.94], [6.16, 9.59, 25.97], [5.91, 11.2, 26.18], [1.79, 10.12, 26.19], [-4.88, 6.49, 26.42], [-0.89, 5.44, 26.58], [-0.97, 7.08, 26.52], [-0.53, 2.09, 26.91], [4.59, 11.62, 27.05], [3.72, 13.84, 27.28], [-0.03, 8.96, 27.08], [2.0, 12.52, 27.58], [-4.76, 7.24, 27.88], [-0.68, 4.81, 28.03], [2.96, 10.42, 28.07], [-6.14, 8.03, 28.38], [-3.74, 8.47, 27.57], [-0.01, 12.71, 28.4], [-4.38, 6.0, 28.86], [0.59, 10.46, 28.77], [-0.94, 16.68, 41.03], [-0.22, 14.63, 40.03], [-2.62, 15.16, 40.03], [-4.39, 13.7, 39.34], [-1.42, 14.9, 38.06], [-0.64, 12.81, 37.17], [-3.15, 13.41, 37.17], [4.14, 5.95, 36.21], [-0.94, 16.69, 35.13], [-0.12, 14.69, 34.15], [-2.63, 15.19, 34.19], [-4.3, 13.67, 33.31], [-1.25, 14.92, 32.03], [0.4, 16.49, 31.43], [5.92, 7.46, 31.2], [4.15, 6.05, 30.44], [3.08, 11.91, 41.03], [3.81, 9.86, 40.03], [1.4, 10.39, 40.03], [-0.36, 8.93, 39.34], [2.61, 10.13, 38.06], [3.38, 8.04, 37.17], [0.88, 8.64, 37.17], [0.12, 10.72, 36.21], [3.08, 11.91, 35.13], [3.84, 9.77, 34.14], [1.34, 10.43, 34.21], [-0.48, 8.9, 33.31], [2.36, 10.05, 32.08], [4.18, 11.17, 31.15], [1.82, 12.27, 31.35], [0.15, 10.57, 30.53], [-1.9, 13.11, 41.03], [-1.17, 11.05, 40.03], [-3.58, 11.58, 40.03], [-5.34, 10.12, 39.34], [-2.37, 11.32, 38.06], [-1.6, 9.23, 37.17], [-4.11, 9.83, 37.17], [-4.86, 11.91, 36.21], [-1.9, 13.11, 35.13], [-1.12, 11.06, 34.17], [-3.66, 11.54, 34.16], [-5.6, 10.19, 33.11], [-2.51, 11.32, 32.05], [-0.65, 12.7, 31.34], [-3.04, 13.56, 31.3], [-4.52, 12.05, 30.3], [2.13, 8.33, 41.03], [2.85, 6.28, 40.03], [0.45, 6.81, 40.03], [-1.32, 5.35, 39.34], [1.65, 6.55, 38.06], [2.43, 4.46, 37.17], [-0.08, 5.06, 37.17], [-0.84, 7.14, 36.21], [2.13, 8.34, 35.13], [2.94, 6.24, 34.2], [0.43, 6.85, 34.15], [-1.25, 5.34, 33.22], [1.98, 6.57, 32.05], [3.56, 8.25, 31.28], [0.75, 8.38, 31.39], [-1.07, 7.17, 30.19], [-2.85, 9.53, 41.03], [-2.13, 7.47, 40.03], [-4.53, 8.0, 40.03], [1.55, 16.09, 39.34], [-3.33, 7.74, 38.06], [-2.55, 5.65, 37.17], [-5.06, 6.25, 37.17], [-5.82, 8.34, 36.21], [-2.85, 9.53, 35.13], [-2.14, 7.37, 34.19], [-4.57, 8.18, 34.11], [1.82, 16.05, 33.22], [-3.25, 7.67, 31.98], [-1.62, 9.22, 31.27], [-4.17, 9.82, 31.29], [-5.82, 8.29, 30.43], [1.17, 4.75, 41.03], [1.9, 2.7, 40.03], [-0.51, 3.23, 40.03], [5.57, 11.32, 39.34], [0.7, 2.97, 38.06], [-6.58, 10.42, 37.17], [-1.03, 1.48, 37.17], [-1.79, 3.56, 36.21], [1.18, 4.76, 35.13], [1.92, 2.74, 34.11], [-0.59, 3.22, 34.14], [5.46, 11.31, 33.21], [0.61, 3.13, 31.99], [2.47, 4.36, 31.34], [0.09, 5.51, 31.34], [-2.39, 3.32, 30.15], [-3.81, 5.95, 41.03], [-3.08, 3.89, 40.03], [2.36, 13.97, 40.03], [0.59, 12.51, 39.34], [3.56, 13.7, 38.06], [4.34, 11.62, 37.17], [1.83, 12.22, 37.17], [1.07, 14.3, 36.21], [-3.81, 5.95, 35.13], [-3.03, 3.88, 34.14], [2.34, 13.96, 34.22], [0.59, 12.54, 33.33], [3.63, 13.58, 31.98], [-2.46, 5.47, 31.23], [-4.96, 6.15, 31.02], [0.96, 14.38, 30.42], [0.22, 1.17, 41.03], [-7.11, 8.67, 40.03], [6.38, 9.19, 40.03], [4.62, 7.74, 39.34], [-0.47, 18.48, 38.06], [0.31, 16.39, 37.17], [5.86, 7.44, 37.17], [5.1, 9.53, 36.21], [0.22, 1.18, 35.13], [-7.08, 8.53, 34.11], [6.38, 9.3, 34.21], [4.76, 7.75, 33.26], [-0.55, 18.58, 32.02], [-6.66, 10.43, 30.93], [-1.1, 1.66, 31.26], [5.46, 9.5, 30.06]], "largest_force_eV_per_A": 0.04}, "notes_on_the_results": {"warnings": ["Y₂SiO₅'s bare levels, and so the dipole, are those of its partly filled plane, and may be far from a real surface's. So may the line-up, where the crystals hardly bond."]}, "run_times": ["structure search with the learned potential PET-MAD and D3 (384 atoms): 1,944 s on 16 vCPUs (AMD EPYC).", "r²SCAN+rVV10 potentials and edges of a bulk crystal in our DFT code (32 atoms): 22 s on 16 vCPUs (Intel Xeon).", "HSE06 band edges of a bulk crystal in our DFT code (32 atoms): 7 s on 60 vCPUs (AMD EPYC).", "r²SCAN+rVV10 relaxation of a slab in our DFT code, 3 runs (128 to 384 atoms): 353 to 2,776 s each on 16 vCPUs (AMD EPYC).", "r²SCAN+rVV10 single point of a slab in our DFT code, 3 runs (128 to 384 atoms): 123 to 883 s each on 16 vCPUs (AMD EPYC, Intel Xeon)."]}